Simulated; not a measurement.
{"reaction": "MoF6 + GeH4 → MoHF5 + GeH3F", "what": "Exchange of ligands in the gas: F on Mo changes places with H on the Ge of GeH4.", "about": "One reaction of two uncharged molecules in the gas. The first is a precursor for atomic layer or chemical vapour deposition, a fragment of one or the product of its earlier exchanges, and the other a co-reactant, etchant, by-product or radical that it may meet. Such reactions run where doses overlap, and are only analogues of those on a surface. The reaction was listed by rule, so the same pair may react faster in another way, and its molecules may never have been made. Each is taken as a monomer, though some, such as BH3 and many of Al's, dimerise. Formulas show which atoms are joined, and no multiple bonds.", "method": {"program": "PySCF 2.15.1, in Gaussian basis sets with density fitting. Elements beyond Kr have scalar-relativistic core potentials, and lighter ones no relativity.", "search": "The learned potential OrbMol-v2 searched each molecule's shapes, conformers and spins. It sought the path from random guesses with the bonds half made, and by drawing the free molecules together, and followed each saddle down on both sides. Isomers of one complex are taken to interconvert freely.", "structures": "The lowest few forms of each molecule and the lowest path's saddles were relaxed in ωB97X-D3(BJ), in def2-TZVP with def2-SVP on C and H. So were that path's intermediates, and the reactants' complex and the deepest one where the potential binds them by over 34 kJ/mol, in one whole spin. That functional also gave the harmonic vibrations (by finite differences), the dipoles, the Mayer bond orders and the Hirshfeld charges, whose free atoms are spherical, spin-restricted Hartree–Fock ones.", "energies": "Single points on those structures in def2-TZVPD, with no counterpoise correction. ωB97M-V is the main method, and each molecule has the spin that is lowest in it. Open shells are unrestricted, and so is a singlet saddle, pair's complex or molecule with a partly filled d shell, where ωB97X-D3(BJ) finds that lower. Those states were tested for stability only in that functional, from which the others start. The d⁰ molecules of Cr, Ru and Os were tested too, unless a doubt says otherwise, but are taken as open shells only where all four functionals prefer that by 8 kJ/mol or more, since exact exchange favours it. Other singlet molecules are restricted and untested. r²SCAN has no exact exchange, and usually puts barriers too low. Spin–orbit coupling is left out, but for the levels of free O, OH and halogen atoms, which are from separate first-order PBE0 runs in our DFT code.", "CCSD(T)": "On restricted Hartree–Fock orbitals with a frozen core, in def2-TZVPP, plus MP2's change on going to def2-QZVPP. It isn't extrapolated to a complete basis. Transition metals' outer s and p shells, and the d shells of Ga to Br and In to I, are correlated in these valence bases with no counterpoise correction, which overbinds their saddles and complexes (by up to 26 kJ/mol, or 39%, in a few tests in MP2).", "thermal_terms": "Ideal gases at 1 bar, of rigid rotors with unscaled harmonic vibrations, each in one conformer. The entropy of modes under about 100 cm⁻¹ is damped by Grimme's formula. All the methods share these terms.", "rates": "Transition-state theory from the free reactants over each saddle, with Eckart's tunnelling. That is in series with their meeting, as hard spheres 5 Å across, and with the products' parting, by detailed balance with such a meeting (or for a single product, with its falling apart at kT/h). They're forward rates, in the limit of high pressure, with any complex in a steady state. An error of 10 kJ/mol changes one eightfold at 300 °C. The shared entropies' error can be tenfold too, and isn't in the spread."}, "known_errors": ["Against measurements on small molecules, ωB97M-V missed three of our five marks. Its reaction enthalpies are off by 7 kJ/mol on average (8%) in 27 cases with no transition metal, which passed, and by 20 (24%) in 14 with one, which missed. Its 16 rates of abstraction are off threefold on average, which passed. Its 12 other rates are off twentyfold, and their changes between like cases by 106%, which missed. The worst are its only two of transition metals: Ti(NMe2)4 with NH3 is ten million times too slow, for no known reason, and Fe(CO)4 with H2, which changes spin, 20,000 times too fast. Its 20 activation energies are off by 7 kJ/mol (42%), which missed. In that order CCSD(T), which lacks that Ti case, is off by 6%, 16%, elevenfold, eightfold and 21%. Four more cases have no calculated rate. Nearly all the rates are of silanes and germanes, and none is of Mo, W, Ru, Rh or Ir, nor of an exchange between centres, a silylation, an addition to an oxo or a transfer of O.", "In 47 random cases with a rate, most of them small, a separate search from other random starts gave one over ten times higher in 1 (2%), by 300,000 times, and over ten times lower in 2.", "DFT refines only the potential's lowest saddle for a stage, unless that fails. "], "molecules": {"MoF6": {"spin": "singlet", "reacting_bonds": ["Mo–F 1.82 Å, order 0.97"], "charges_e": ["Mo +1.15"], "dipole_D": 0.0, "symmetry_number": 24}, "GeH4": {"spin": "singlet", "reacting_bonds": ["Ge–H 1.53 Å, order 0.96"], "charges_e": ["Ge +0.24"], "dipole_D": 0.0, "symmetry_number": 12}, "MoHF5": {"spin": "singlet", "reacting_bonds": ["Mo–H 1.65 Å, order 0.92"], "charges_e": ["Mo +1.06"], "dipole_D": 0.94, "symmetry_number": 1}, "GeH3F": {"spin": "singlet", "reacting_bonds": ["Ge–F 1.75 Å, order 0.92"], "charges_e": ["Ge +0.41"], "dipole_D": 2.18, "symmetry_number": 3}}, "reaction_enthalpy_at_298_K_kJ_mol": {"ωB97M-V": 57.6, "PW6B95-D3(BJ)": 59.5, "PBE0-D3(BJ)": 65.0, "r²SCAN-D4": 87.5, "CCSD(T)": 59.1, "range": "29.9 kJ/mol, 45% of their mean size", "signs": "agree"}, "of_which_zero_point_kJ_mol": 5.4, "reaction_entropy_at_298_K_J_mol_K": 37.1, "ωB97M-V_reaction_free_energy_at_1_bar_kJ_mol": {"100 °C": 43.8, "200 °C": 40.2, "300 °C": 36.6, "400 °C": 33.1}, "paths": [{"whole_spin": "singlet", "tries": 192, "path": "The lowest found. A lower one may exist.", "stages": [{"saddle_between": "the reactants' complex and the products' complex, by descents in DFT", "imaginary_mode_cm-1": "301i", "enthalpy_over_the_free_reactants_at_298_K_kJ_mol": {"ωB97M-V": 111.0, "PW6B95-D3(BJ)": 102.7, "PBE0-D3(BJ)": 110.9, "r²SCAN-D4": 112.4, "CCSD(T)": 111.8, "range": "9.7 kJ/mol, 9% of their mean size", "signs": "agree"}, "of_which_zero_point_kJ_mol": 9.5, "entropy_at_298_K_J_mol_K": -134.3, "parting": ["Mo–F 2.04 Å, order 0.55", "Ge–H 1.77 Å, order 0.31"], "forming": ["Mo–H 1.76 Å, order 0.62", "Ge–F 2.09 Å, order 0.30"], "other_bonds_between_the_two": ["Mo–Ge 3.09 Å, order 0.21"], "charge_on_the_first_reactants_atoms_e": -0.21, "structure_Å": "Mo 0.00 0.00 0.00; F -1.27 0.63 -1.14; F -0.40 -1.72 0.45; F 0.65 -0.85 -1.49; F 1.43 1.07 -0.45; F -1.63 0.13 1.22; F 0.88 0.00 1.63; Ge -1.21 2.02 2.01; H -2.48 2.57 1.39; H -0.10 3.09 2.12; H -1.31 1.28 3.34; H -0.29 1.65 0.55"}], "lowest_complexes_found": [{"what": "the products' complex", "enthalpy_over_the_free_reactants_at_298_K_kJ_mol": {"ωB97M-V": 17.4, "PW6B95-D3(BJ)": 22.1, "PBE0-D3(BJ)": 36.5, "r²SCAN-D4": 50.1, "range": "32.7 kJ/mol, 104% of their mean size", "signs": "agree"}, "entropy_at_298_K_J_mol_K": -113.9, "parting": ["Mo–F 2.32 Å, order 0.26", "Ge–H 3.91 Å, order 0.00"], "forming": ["Mo–H 1.64 Å, order 0.93", "Ge–F 1.81 Å, order 0.67"], "charge_on_the_first_reactants_atoms_e": -0.3}]}], "rates": {"°C": [100, 200, 300, 400], "log10_rate_constant_cm3_per_molecule_and_s": {"ωB97M-V": [-29.0, -25.6, -23.3, -21.7], "PW6B95-D3(BJ)": [-27.8, -24.6, -22.6, -21.1], "PBE0-D3(BJ)": [-29.0, -25.6, -23.3, -21.7], "r²SCAN-D4": [-29.2, -25.7, -23.4, -21.8], "CCSD(T)": [-29.1, -25.7, -23.4, -21.8], "range": [1.4, 1.1, 0.8, 0.7]}, "ωB97M-V_log10_chance_per_collision": [-19.5, -16.1, -13.9, -12.3], "ωB97M-V_limited_at_300_°C_by": "a saddle", "ωB97M-V_tunnelling_factor_at_the_highest_saddle": [1.1, 1.0, 1.0, 1.0]}, "run_times": ["search over shapes, conformers and spins, with the learned potential OrbMol-v2, 4 runs (5 to 7 atoms): 10 to 35 s each on 4 vCPUs (AMD EPYC, Intel Xeon).", "ωB97X-D3(BJ) relaxations and vibrations, and single points in four functionals, in PySCF, 2 runs (7 atoms): 222 to 287 s each on 8 vCPUs (AMD EPYC, Intel Xeon).", "ωB97X-D3(BJ) relaxations and vibrations, and single points in four functionals, in PySCF, 2 runs (5 atoms): 24 to 65 s each on 4 vCPUs (AMD EPYC, Intel Xeon).", "search for a reaction's path, with the learned potential OrbMol-v2, 2 runs (12 atoms): 234 to 535 s each on 16 vCPUs (AMD EPYC).", "ωB97X-D3(BJ) saddle search and vibrations, and single points in four functionals, in PySCF (12 atoms): 1,457 s on 16 vCPUs (AMD EPYC).", "ωB97X-D3(BJ) relaxation of a complex, its vibrations, and single points in four functionals, in PySCF (12 atoms): 944 s on 16 vCPUs (AMD EPYC).", "CCSD(T) in a triple-zeta basis, and MP2 in that and a quadruple-zeta one, in PySCF (12 atoms): 5,135 s on 32 vCPUs (AMD EPYC).", "CCSD(T) in a triple-zeta basis, and MP2 in that and a quadruple-zeta one, in PySCF (7 atoms): 585 s on 16 vCPUs (AMD EPYC).", "CCSD(T) in a triple-zeta basis, and MP2 in that and a quadruple-zeta one, in PySCF, 2 runs (5 atoms): 44 to 47 s each on 4 vCPUs (AMD EPYC, Intel Xeon).", "CCSD(T) in a triple-zeta basis, and MP2 in that and a quadruple-zeta one, in PySCF (7 atoms): 765 s on 8 vCPUs (AMD EPYC)."]}